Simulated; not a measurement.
{"formula": "Fr3TlAs2", "space_group": "Ibam", "property": "orbital make-up of the electronic states", "method": {"name": "r²SCAN+rVV10, with Löwdin's projections of the states", "program": "our DFT code", "known_error": "In our tests on 61 crystals, our DFT code and VASP agreed within 0.05 eV on a centre and 1 point on a share nine times in ten, but another choice of orbitals often changes a share by 10 to 60% of itself, and typically moves a centre by 0.1 eV, or by 0.3 for an early metal's d and 0.7 for a metal's p."}, "notes": ["Our DFT code projects the states on free atoms' orbitals, made orthogonal by Löwdin's method, and our own script averages over energy, so counts and shares are approximate.", "A shell's centre is the mean energy of the middle 80% of its filled states, over all its element's atoms, and its marks are the means around their 10% and 90% points. Its count includes its share of the bonds, so a formally empty shell has one too.", "Energies are from the valence-band top, and states are counted down to −17 eV. A shell may have gaps between its marks, so its centre is a mean and needn't be a level. Weight in a distant band can pull a mark far out, and the centre too.", "The shares of the highest filled and the lowest empty state are means over any states that are degenerate with them. Those within 0.3 eV can differ, since a flatter band nearby can outweigh that state.", "These states are calculated without spin–orbit coupling, which would split Tl 6p.", "The remaining notes are on the crystal's structure and ground state.", "Nearly all the compounds of Fr from which the hull is built are copies of like elements' compounds, so a missing competing phase is likelier than usual."], "caution": "Some of these results are doubtful; see the notes after them.", "values": {"filled_shells": {"Tl 6s": {"electrons_per_atom": 1.3, "centre_eV": -5.94, "lower_mark_eV": -10.4, "upper_mark_eV": -4.9}, "Tl 6p": {"electrons_per_atom": 1.8, "centre_eV": null, "lower_mark_eV": null, "upper_mark_eV": -0.9}, "As 4s": {"electrons_per_atom": 1.7, "centre_eV": -9.36, "lower_mark_eV": -11.3, "upper_mark_eV": -6.4}, "As 4p": {"electrons_per_atom": 4.2, "centre_eV": -0.98, "lower_mark_eV": -4.1, "upper_mark_eV": -0.2}}, "shares_within_0.3_eV_of_the_valence_band_top_percent": {"As 4p": 88, "Tl 6p": 1, "the rest": 11}, "shares_within_0.3_eV_of_the_conduction_band_bottom_percent": {"As 4p": 24, "As 4s": 14, "Tl 6s": 2, "the rest": 60}, "shares_of_the_highest_filled_state_percent": {"As 4p": 89, "Tl 6p": 1, "the rest": 11}, "shares_of_the_lowest_empty_state_percent": {"As 4s": 17, "As 4p": 10, "Tl 6s": 1, "the rest": 72}}, "structure": {"cell": {"a": 8.56, "b": 15.99, "c": 7.443}, "sites": [["Fr", "4a", 0, 0, 0.25], ["Fr", "8j", 0.2157, 0.324, 0], ["Tl", "4b", 0.5, 0, 0.25], ["As", "8j", 0.1761, 0.5931, 0]], "relaxed_in": "r²SCAN+rVV10", "starting_structure": "a guess, made by putting other elements into another crystal's structure, with its cell estimated from like compounds, by learned potentials and a fit to DFT's volumes"}, "ground_state": {"method": "r²SCAN+rVV10", "program": "our DFT code", "energy_above_hull_meV_per_atom": 21, "magnetic_order": "none"}, "notes_on_the_results": {"notes": ["Part of Tl 6p lies far down, among the s bands, which pull its lower mark down to −10.0 eV, and can pull its centre too, which comes out at −3.82 eV, so neither is given as a value.", "The rest of the states lies in shells that aren't named, such as most elements' outer s, or in no orbital, as between the atoms. At the conduction-band bottom it is so large that the named shells are a poor description. Most metals' empty p shells aren't projected on, so their neighbours' counts and shares take in part of that weight.", "The remaining notes are on the crystal's structure and ground state.", "In r²SCAN+rVV10, a gap as narrow as this crystal's is often half the real one, or less."]}, "run_times": {"this_property": ["Our DFT code, r²SCAN+rVV10 single point with density of states (12 atoms, 5×5×5 k-mesh, 9×9×9 k-mesh for the density of states): 77 s on 16 vCPUs (Intel Xeon)."]}}